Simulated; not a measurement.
{"property": "energy of slip along a plane", "host": "BN", "host_structure": "zinc-blende", "slip": "slip by 1/6[1 1 -2] on (1 1 1), in the glide set", "condition": "−3% of normal strain", "series": ["The slip by 1/6[1 1 -2] on (1 1 1), in the glide set in zinc-blende BN, by normal strain"], "definition": "It's the generalised stacking-fault energy: the excess over the perfect crystal, for each unit of area, as the crystal above a plane slips on that below. Its highest value is the unstable fault energy, and isn't a dislocation's Peierls barrier. On the straight path the atoms and the cell relax only along the normal. No atom relaxes along the vector, and the plane keeps its smallest cell, so a lower route may exist. The strain lies along the normal, with the plane's lattice held. Every functional's energy is at r²SCAN's constant normal stress, and counts the work done against that, which is most of the strain's effect, so their agreement on it says little.", "method": "r²SCAN, with plane waves and PAW, in a leaning periodic cell of 22 atoms with no vacuum, and one slip plane in its 22 Å. The learned potential PET-MAD mapped 77 shifts, up to 0.5 Å to either side of the straight path, in the unstrained neutral crystal. It found no route over 4% lower, and r²SCAN's top fell by under 2% when it was shaken and freed sideways. The plane waves faded out smoothly about a cutoff of 510 eV, with Gaussian smearing of 0.05 eV, and energies are taken to zero width. It was relaxed on 11×11×1 k-points, and its energy is on 18×18×1. The DFT code's search for lower electronic states ran on each final structure, and included magnetic ones. HSE06, PBEsol and LDA repeated the highest points and the end as single points on r²SCAN's structures, at 480, 480 and 480 eV. The structures were scaled by 0.999 for PBEsol and 0.992 for LDA, which brings the pure host to that functional's own volume. HSE06 took the coarser mesh, and its energies add r²SCAN's change from that to the finer one. There is no spin–orbit coupling, and no vibration or temperature. Neighbours are listed out to 1.91 Å, or to 1.22 times the nearest one's distance if that is more.", "known_errors": "The energy of slip hasn't been checked against measurements. Cells half as long again moved six curves' tops by 0.3% on average. A search on a wider grid, with about four times the points, found no lower unbroken path for any of 20 curves drawn at random. The effect of strain or of carriers hasn't been checked against measurements.", "geometry_r2SCAN": {"vector_in_the_printed_cells_ang": [1.276, 0.737, 0.0], "its_length_ang": 1.474, "gap_between_the_atomic_planes_ang": 0.501}, "straight_path": {"highest_energy_mJ_per_m2": {"r2SCAN": 3812, "HSE06": 3954, "PBEsol": 3872, "LDA": 4056}, "agreement": "The methods agree on the sign. They span 244, or 6% of their mean size.", "its_share_of_the_vector": 0.5, "steepest_slope_r2SCAN_GPa": 83.39, "curve_r2SCAN": {"share_of_the_vector": [0.1, 0.2, 0.3, 0.4, 0.5, 0.6, 0.7, 0.8, 0.9, 1.0], "energy_mJ_per_m2": [559, 1722, 2825, 3546, 3812, 3619, 2977, 1959, 870, 341], "restoring_stress_GPa": [67.24, 82.68, 63.56, 33.69, 2.48, -28.6, -57.97, -76.95, -63.34, 0.0], "expansion_along_the_normal_ang": [0.01, 0.03, 0.05, 0.07, 0.08, 0.08, 0.07, 0.06, 0.05, 0.04], "gap_on_the_mesh_eV": [4.62, 3.74, 3.17, 2.86, 2.78, 3.04, 3.36, 3.84, 4.65, 5.2], "shortest_distance_across_the_plane_ang": ["N–B 1.50", "N–B 1.46", "N–B 1.44", "N–B 1.42", "N–B 1.42", "N–B 1.43", "N–B 1.44", "N–B 1.46", "N–B 1.50", "N–B 1.56"]}, "at_the_highest_point_r2SCAN": {"on_the_coarser_mesh_mJ_per_m2": 3812, "nearest_inequivalent_atoms": [{"element": "N", "height_ang": -2.32, "neighbours_ang": "1 B at 1.515, 3 B at 1.559", "bader_charge_e": -2.27}, {"element": "B", "height_ang": -1.81, "neighbours_ang": "1 N at 1.502, 3 N at 1.559", "bader_charge_e": 2.28}, {"element": "N", "height_ang": -0.31, "neighbours_ang": "2 B at 1.421, 1 B at 1.502", "bader_charge_e": -2.31}, {"element": "B", "height_ang": 0.31, "neighbours_ang": "2 N at 1.421, 1 N at 1.495", "bader_charge_e": 2.31}, {"element": "N", "height_ang": 1.81, "neighbours_ang": "1 B at 1.495, 3 B at 1.557", "bader_charge_e": -2.3}, {"element": "B", "height_ang": 2.31, "neighbours_ang": "1 N at 1.516, 3 N at 1.557", "bader_charge_e": 2.28}], "cell_ang": [[2.552, 0.0, 0.0], [1.276, 2.21, 0.0], [-0.638, -0.368, 22.316]], "atoms_ang": ["B 1.276 0.737 0.283", "N 1.276 0.737 1.798", "B 2.552 1.474 2.304", "N 2.552 1.474 3.819", "B 0.000 0.000 4.325", "N 0.000 0.000 5.840", "B 1.276 0.737 6.346", "N 1.276 0.737 7.860", "B 2.552 1.474 8.368", "N 2.552 1.474 9.870", "B 0.638 0.368 10.495", "N 0.638 0.368 11.990", "B 1.914 1.105 12.493", "N 1.914 1.105 14.009", "B 3.191 1.842 14.515", "N 3.191 1.842 16.030", "B 0.638 0.368 16.536", "N 0.638 0.368 18.051", "B 1.914 1.105 18.557", "N 1.914 1.105 20.072", "B 3.191 1.842 20.578", "N 3.191 1.842 22.093"]}}, "energy_at_the_straight_path's_end_mJ_per_m2": {"r2SCAN": 341, "HSE06": 340, "PBEsol": 311, "LDA": 328}, "perfect_crystal_r2SCAN": {"space_group": "F-43m (216)", "unstrained_cell_to_which_the_indices_refer": {"a_ang": 3.61, "b_ang": 3.61, "c_ang": 3.61, "alpha": 90.0, "beta": 90.0, "gamma": 90.0}, "bulk_modulus_at_fixed_shape_and_sites_GPa": 391, "unstrained_gap_eV": 5.0, "stress_xx_yy_zz_GPa_tension_positive": [-2.7, -2.7, -33.5], "atoms": [{"element": "B", "neighbours_ang": "1 N at 1.521, 3 N at 1.556", "bader_charge_e": 2.27}, {"element": "N", "neighbours_ang": "1 B at 1.521, 3 B at 1.556", "bader_charge_e": -2.27}]}, "run_times": ["r²SCAN relaxation of the perfect crystal, in the DFT code (2 atoms): 6 s on 8 vCPUs (AMD EPYC).", "a search of paths of slip on the learned potential PET-MAD (12 atoms): 20 s on 16 vCPUs (AMD EPYC).", "r²SCAN single points of the perfect crystal, in the DFT code (22 atoms): 119 s on 8 vCPUs (Intel Xeon).", "r²SCAN relaxations and single points along a slip, in the DFT code, 2 runs (22 atoms): 86 to 427 s each on 16 vCPUs (AMD EPYC 9755, Intel Xeon).", "HSE06 single points on r²SCAN's structures, in the DFT code (22 atoms): 123 s on 16 vCPUs (AMD EPYC).", "PBEsol search for the perfect crystal's volume, in the DFT code (2 atoms): 4 s on 8 vCPUs (AMD EPYC).", "PBEsol single points on r²SCAN's structures, in the DFT code (22 atoms): 69 s on 16 vCPUs (Intel Xeon).", "LDA search for the perfect crystal's volume, in the DFT code (2 atoms): 3 s on 8 vCPUs (AMD EPYC).", "LDA single points on r²SCAN's structures, in the DFT code (22 atoms): 33 s on 16 vCPUs (Intel Xeon)."]}